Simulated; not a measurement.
{"formula": "SrPt2Bi2", "space_group": "P4/nmm", "property": "Bader charges", "method": {"name": "r²SCAN+rVV10, with Bader's analysis of the density", "program": "our DFT code", "known_error": "In our tests on over 100 crystals, our DFT code's and VASP's mean charges of an element differed by 0.01 e in the median, and by about 0.3 e at most, in perchlorates, where our DFT code's match a calculation with all the electrons."}, "notes": ["Sites are numbered by element in the order of the structure's list, and are given only where an element's atoms differ by 0.05 e or more.", "A Bader charge is not an oxidation state: in a salt it's usually smaller, and in an alloy it also counts how the atoms share the space.", "Our own script averages the atoms' charges, and gives any maximum of the density on a bond between two like atoms of a non-metal or metalloid to those atoms.", "Electrons between the atoms, as in an electride, count as an atom's unless the density has a maximum there.", "The values leave out spin–orbit coupling."], "caution": "The crystal's structure or ground state is in some doubt; see the notes after the results.", "structure": {"origin_choice": 2, "cell": {"a": 4.868, "c": 10.676}, "sites": [["Sr", "2c", 0.25, 0.25, 0.2339], ["Pt", "2a", 0.75, 0.25, 0], ["Pt", "2c", 0.25, 0.25, 0.6259], ["Bi", "2b", 0.75, 0.25, 0.5], ["Bi", "2c", 0.25, 0.25, 0.8772]], "relaxed_in": "r²SCAN+rVV10", "starting_structure": "a guess, made by putting other elements into another crystal's structure, and relaxing or resizing it with learned potentials"}, "values": {"mean_charges_e": {"Sr": 1.46, "Pt": -1.04, "Bi": 0.32}, "charges_of_unlike_sites_e": {"Pt1": -0.96, "Pt2": -1.13}, "mean_basin_volumes_Å3": {"Sr": 20.3, "Pt": 27.3, "Bi": 25.8}}, "ground_state": {"method": "r²SCAN+rVV10", "program": "our DFT code", "energy_above_hull_meV_per_atom": 50, "magnetic_order": "none"}, "notes_on_the_results": {"notes": ["The remaining notes are on the crystal's structure and ground state.", "Another structure of this formula, one built by analogy with a form of SrPd₂Bi₂, in space group P2_1/m, lies 25 meV per atom below the crystal."]}, "run_times": {"this_property": ["Our DFT code, r²SCAN+rVV10 single point with Bader charges (10 atoms, 384 k-points): 43 s on 4 vCPUs (Intel Xeon)."]}}